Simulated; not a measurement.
{"formula": "Zr4Ir3Pd", "space_group": "Pm", "property": "Bader charges", "method": {"name": "r²SCAN, with Bader's analysis of the density", "program": "our DFT code", "known_error": "In our tests on over 100 crystals, our DFT code's and VASP's mean charges of an element differed by 0.01 e in the median, and by about 0.3 e at most, in perchlorates, where our DFT code's match a calculation with all the electrons."}, "notes": ["Sites are numbered by element in the order of the structure's list, and are given only where an element's atoms differ by 0.05 e or more.", "A Bader charge is not an oxidation state: in a salt it's usually smaller, and in an alloy it also counts how the atoms share the space.", "Our own script averages the atoms' charges, and gives any maximum of the density on a bond between two like atoms of a non-metal or metalloid to those atoms.", "Electrons between the atoms, as in an electride, count as an atom's unless the density has a maximum there.", "The values leave out spin–orbit coupling."], "values": {"mean_charges_e": {"Zr": 1.69, "Ir": -1.83, "Pd": -1.27}, "charges_of_unlike_sites_e": {"Ir1": -1.78, "Ir2": -1.85, "Ir3": -1.86}, "mean_basin_volumes_Å3": {"Zr": 13.5, "Ir": 24.4, "Pd": 21.3}}, "structure": {"cell": {"a": 5.405, "b": 4.419, "c": 6.205, "beta": 90.14}, "sites": [["Zr", "1a", 0, 0, 0], ["Zr", "1a", 0.2239, 0, 0.4822], ["Zr", "1b", 0.5059, 0.5, 0.8442], ["Zr", "1b", 0.7177, 0.5, 0.3403], ["Ir", "1a", 0.5322, 0, 0.1153], ["Ir", "1a", 0.6961, 0, 0.6251], ["Ir", "1b", 0.1936, 0.5, 0.2114], ["Pd", "1b", 0.0242, 0.5, 0.7118]], "relaxed_in": "r²SCAN", "starting_structure": "a guess, made by putting other elements into another crystal's structure, and relaxing or resizing it with learned potentials"}, "ground_state": {"method": "r²SCAN", "program": "our DFT code", "energy_above_hull_meV_per_atom": 4, "magnetic_order": "none"}, "run_times": {"this_property": ["Our DFT code, r²SCAN single point with Bader charges (8 atoms, 576 k-points): 29 s on 16 vCPUs (AMD EPYC)."]}}